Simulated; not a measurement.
{"formula": "CsAt", "space_group": "Pm-3m", "property": "Bader charges", "method": {"name": "r²SCAN+rVV10, with Bader's analysis of the density", "program": "our DFT code", "known_error": "In our tests on over 100 crystals, our DFT code's and VASP's mean charges of an element differed by 0.01 e in the median, and by about 0.3 e at most, in perchlorates, where our DFT code's match a calculation with all the electrons."}, "notes": ["A Bader charge is not an oxidation state: in a salt it's usually smaller, and in an alloy it also counts how the atoms share the space.", "Our own script averages the atoms' charges, and gives any maximum of the density on a bond between two like atoms of a non-metal or metalloid to those atoms.", "The values leave out spin–orbit coupling.", "The remaining notes are on the crystal's structure and ground state.", "Nearly all the compounds of At from which the hull is built are copies of like elements' compounds, so a missing competing phase is likelier than usual.", "Spin–orbit coupling, left out unless a result names it, is strong in At. In our r²SCAN tests it raised four astatides' formation energies by 0.2 eV per At atom, lowered KAtF₄'s by as much, and narrowed the astatides' gaps by up to 0.9 eV.", "The gap in r²SCAN+rVV10 is typically 20 to 30% too narrow, by our tests.", "With spin–orbit coupling a gap in r²SCAN+rVV10 is usually too narrow, so it needn't be nearer the real one than the gap without."], "values": {"mean_charges_e": {"Cs": 0.79, "At": -0.79}, "mean_basin_volumes_Å3": {"Cs": 40.4, "At": 59.6}}, "structure": {"cell": {"a": 4.64}, "sites": [["Cs", "1a", 0, 0, 0], ["At", "1b", 0.5, 0.5, 0.5]], "relaxed_in": "r²SCAN+rVV10", "starting_structure": "a guess, made by putting other elements into another crystal's structure, with its cell estimated from like compounds, by learned potentials and a fit to DFT's volumes"}, "ground_state": {"method": "r²SCAN+rVV10", "program": "our DFT code", "energy_above_hull_meV_per_atom": 0, "magnetic_order": "none"}, "run_times": {"this_property": ["Our DFT code, r²SCAN+rVV10 single point with Bader charges (2 atoms, 500 k-points): 8 s on 4 vCPUs (Intel Xeon)."]}}